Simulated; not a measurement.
{"material": "P-1 Ca₂V₂O₇(001) on P6₃/mmc MoSe₂(0001)", "family": "junctions of semiconductors and insulators", "design": {"substrate": "MoSe2", "film": "Ca2V2O7", "fit": 1}, "method": "One abrupt interface between two stoichiometric slabs in vacuum, at 0 K, with the film strained to the substrate. Indices are on the axes of each space group's standard setting. Each crystal was relaxed beforehand in r²SCAN+rVV10 in VASP. The learned potential PET-MAD ranked its faces and endings, and with D3 chose the arrangement, and but for magnetic metals and some other magnets set the film's thinning and inner displacements and each slab's far face, which DFT holds as they are. r²SCAN+rVV10 in our DFT code (PAW, 480 eV, dipole correction) relaxed up to 6 Å on each side of the interface, and the same atoms of each slab alone, for up to three pairs of endings. The values are those of the pair with the highest work of separation less the cost of its two cuts, which is the potential's less what the bare slabs gain in DFT. Band edges are those of the unstrained bulk crystals in HSE06, plus any spin–orbit shift from r²SCAN in VASP, lined up by the atoms' potentials in each slab's middle, and followed to the interface along any field there.", "check_against_measurements": {"summary": "The valence offsets were compared with published measurements on 103 pairs, whatever face was measured, and the conduction offsets on 40, many of them derived from measured gaps. They were 0.91 and 0.93 eV off (root mean square). Half of the valence offsets were within 0.38 eV, but 19 missed by over 1 eV, and the worst by 3.9 eV. Sorted afterwards, those with a face that is said to be made neutral by a partly filled plane, or with a warning of a field, did no better than predicting no change, and those with a gap of over 6 eV were about 1.2 eV off. The work and the dipole are unchecked. About a fifth of the library was added after this comparison: most of its magnets, ordered alloys and semimetals, every crystal of over 24 atoms, and those with Pr, Nd or a noble gas.", "properties": {"valence offset": {"bar": "missed, with a mean error in a change of 0.92 eV, against a bar of 0.35 and 1.76 for predicting no change", "least_change_taken_as_resolved": "0.95 eV"}, "conduction offset": {"bar": "missed, with a mean error in a change of 0.70 eV, against a bar of 0.35 and 1.42 for predicting no change", "least_change_taken_as_resolved": "0.95 eV"}}}, "warnings": ["Nothing tests how far the two crystals would react in time, or whether this interface could be grown. Other faces, endings or oxygen contents can give very different values."], "substrate": {"formula": "MoSe2", "space_group": "P6_3/mmc", "lattice_lengths_A": [3.31, 3.31, 13.126], "face": "(0001)", "cells_in_the_ending": 1, "outer_planes_before_relaxing": "Se, Mo at 1.7 Å", "on_the_relaxed_bare_face": "each element's outermost atom lies at a depth of 0.0 Å for Se and 1.7 Å for Mo", "hse06_gap_eV": 1.4, "r2scan_rvv10_gap_without_spin_orbit_coupling_eV": 1.0, "spin_orbit_coupling_included": true, "bare_ionisation_energy_eV": 5.4, "bare_electron_affinity_eV": 4.0}, "film": {"formula": "Ca2V2O7", "space_group": "P-1", "lattice_lengths_A": [6.649, 6.915, 6.995], "face": "(001)", "cells_in_the_ending": 1, "outer_planes_before_relaxing": "O, CaO₂ at 0.5 Å, CaVO at 1.1 Å, VO at 1.8 Å", "on_the_relaxed_bare_face": "each element's outermost atom lies at a depth of 0.0 Å for O, 0.8 Å for Ca and 1.2 Å for V", "note": "The lattice lengths are the unstrained crystal's, and the bare levels the strained film's.", "hse06_gap_eV": 4.51, "r2scan_rvv10_gap_without_spin_orbit_coupling_eV": 3.19, "spin_orbit_coupling_included": false, "bare_ionisation_energy_eV": 7.69, "bare_electron_affinity_eV": 3.18}, "fit": "2 cells of Ca₂V₂O₇(001) on 10 of MoSe₂(0001), with [100] along [11-20], in 94.9 Å² and 252 atoms; the film is strained by +4.4% and −0.4% in the plane and −0.8% along its normal", "values": {"valence_offset_eV": -2.29, "conduction_offset_eV": 0.81, "work_of_separation_J_per_m2": 0.35, "shortest_distance_across_A": 2.92, "interface_dipole_eV": -0.0, "alignment": "straddling (type I), with the lower conduction edge in MoSe₂ and the higher valence edge in MoSe₂"}, "standard_errors": {}, "definitions": {"valence_offset_eV": "The film's valence edge less the substrate's.", "conduction_offset_eV": "The film's conduction edge less the substrate's.", "work_of_separation_J_per_m2": "The energy to part the interface into two relaxed slabs, with the film still strained.", "shortest_distance_across_A": "The shortest distance between an atom of the substrate and one of the film.", "interface_dipole_eV": "How far joining raises the film's levels against the substrate's, from where a common vacuum level puts them."}, "search": ["the learned potential PET-MAD, with D3's dispersion, relaxed 32 placings of 2 pairs of endings, and has a work of separation of 0.47 J/m² for this one", "MoSe₂ ends, before relaxing and in one cell of its face, in Se, Mo at 1.7 Å", "Ca₂V₂O₇ ends, before relaxing and in one cell of its face, in O, CaO₂ at 0.5 Å, CaVO at 1.1 Å, VO at 1.8 Å"], "other_endings": ["in the same DFT with Ca₂V₂O₇ ending in O, O₂ at 1.3 Å, V at 1.8 Å, CaVO at 2.4 Å (the cut goes through a plane of VO₂, and leaves it partly filled, with O), which ranks 0.18 J/m² behind: valence offset −3.58 eV, conduction offset −0.47 eV, dipole +0.27 eV and work of separation 0.23 J/m², with a bare ionisation energy of 9.25 eV for Ca₂V₂O₇ and O–Se nearest across (its joined cell's furthest atom, of O, moved 1.12 Å)"], "bonding": "shortest distance across 2.92 Å (O–Se, the film's atom first); contacts within 1.17 times their covalent radii and 0.7 Å of both atoms' shortest: Ca–Se 2.1 per nm² at 3.24–3.33 Å", "structure": {"cell_A": [[-6.62, 0.0, 0.0], [-1.655, -14.333, 0.0], [0.0, 0.0, 57.6]], "symbols": "Se Mo Se Se Mo Se Se Mo Se Se Mo Se Se Mo Se Se Mo Se Se Mo Se Se Mo Se Se Mo Se Se Mo Se Se Mo Se Se Mo Se Se Mo Se Se Mo Se Se Mo Se Se Mo Se Se Mo Se Se Mo Se Se Mo Se Se Mo Se Se Mo Se Se Mo Se Se Mo Se Se Mo Se Se Mo Se Se Mo Se Se Mo Se Se Mo Se Se Mo Se Se Mo Se Se Mo Se Se Mo Se Se Mo Se Se Mo Se Se Mo Se Se Mo Se Se Mo Se Se Mo Se Se Mo Se Se Mo Se O O Ca O O Ca V V O O O O O O V V Ca O O Ca O O O O Ca O O Ca V V O O O O O O V V Ca O O Ca O O O O Ca O O Ca V V O O O O O O V V Ca O O Ca O O O O Ca O O Ca V V O O O O O O V V Ca O O Ca O O O O Ca O O Ca V V O O O O O O V V Ca O O Ca O O O O Ca O O Ca V V O O O O O O V V Ca O O Ca O O", "substrate_atoms": 120, "positions_from_the_learned_potential_A": [[-4.96, -10.51, 7.23], [-6.62, -9.56, 8.89], [-4.96, -10.51, 10.53], [-6.62, -9.56, 13.82], [-4.96, -10.51, 15.48], [-6.62, -9.56, 17.14], [-4.96, -10.51, 20.38], [-6.62, -9.56, 22.04], [-4.96, -10.51, 23.7], [-6.62, -9.57, 26.95], [-4.96, -10.53, 28.61], [-6.63, -9.6, 30.25], [-1.65, -10.51, 7.23], [-3.31, -9.56, 8.89], [-1.65, -10.51, 10.53], [-3.31, -9.56, 13.82], [-1.66, -10.51, 15.48], [-3.31, -9.56, 17.14], [-1.66, -10.51, 20.38], [-3.31, -9.56, 22.04], [-1.66, -10.51, 23.7], [-3.31, -9.57, 26.96], [-1.66, -10.55, 28.59], [-3.3, -9.6, 30.26], [-3.31, -7.64, 7.23], [-4.96, -6.69, 8.89], [-3.31, -7.65, 10.53], [-4.96, -6.69, 13.82], [-3.31, -7.64, 15.48], [-4.96, -6.69, 17.14], [-3.31, -7.64, 20.38], [-4.96, -6.69, 22.04], [-3.31, -7.64, 23.7], [-4.96, -6.72, 26.99], [-3.31, -7.68, 28.64], [-4.97, -6.74, 30.29], [-4.96, -4.78, 7.23], [-6.62, -3.82, 8.89], [-4.96, -4.78, 10.53], [-6.62, -3.82, 13.82], [-4.96, -4.78, 15.48], [-6.62, -3.82, 17.14], [-4.96, -4.78, 20.38], [-6.62, -3.82, 22.04], [-4.96, -4.78, 23.7], [-6.62, -3.85, 26.99], [-4.97, -4.81, 28.65], [-6.61, -3.84, 30.31], [-6.62, -7.64, 7.23], [-1.65, -6.69, 8.89], [-6.62, -7.65, 10.53], [-1.66, -6.69, 13.82], [-6.62, -7.64, 15.48], [-1.66, -6.69, 17.14], [-6.62, -7.64, 20.38], [-1.66, -6.69, 22.04], [-6.62, -7.64, 23.7], [-1.66, -6.71, 26.99], [-6.62, -7.68, 28.63], [-1.65, -6.73, 30.3], [-1.65, -4.78, 7.23], [-3.31, -3.82, 8.89], [-1.65, -4.78, 10.53], [-3.31, -3.82, 13.82], [-1.66, -4.78, 15.48], [-3.31, -3.82, 17.14], [-1.66, -4.78, 20.38], [-3.31, -3.82, 22.04], [-1.66, -4.78, 23.7], [-3.31, -3.85, 27.0], [-1.64, -4.81, 28.65], [-3.3, -3.86, 30.29], [-3.31, -1.91, 7.23], [-4.96, -0.96, 8.89], [-3.31, -1.91, 10.53], [-4.96, -0.96, 13.82], [-3.31, -1.91, 15.48], [-4.96, -0.96, 17.14], [-3.31, -1.91, 20.38], [-4.96, -0.96, 22.04], [-3.31, -1.91, 23.7], [-4.97, -1.0, 26.98], [-3.32, -1.93, 28.65], [-4.98, -0.96, 30.27], [-6.62, -1.91, 7.23], [-1.65, -0.96, 8.89], [-6.62, -1.91, 10.53], [-1.66, -0.96, 13.82], [-6.62, -1.91, 15.48], [-1.66, -0.96, 17.14], [-6.62, -1.91, 20.38], [-1.66, -0.96, 22.04], [-6.62, -1.91, 23.7], [-1.66, -1.0, 26.98], [-6.62, -1.94, 28.64], [-1.66, -0.98, 30.29], [-3.31, -13.38, 7.23], [-4.96, -12.42, 8.89], [-3.31, -13.38, 10.53], [-4.96, -12.42, 13.82], [-3.31, -13.38, 15.48], [-4.96, -12.42, 17.14], [-3.31, -13.38, 20.38], [-4.96, -12.42, 22.04], [-3.31, -13.38, 23.7], [-4.96, -12.45, 26.96], [-3.31, -13.41, 28.62], [-4.97, -12.44, 30.26], [-6.62, -13.38, 7.23], [-1.65, -12.42, 8.89], [-6.62, -13.38, 10.53], [-1.66, -12.42, 13.82], [-6.62, -13.38, 15.48], [-1.66, -12.42, 17.14], [-6.62, -13.38, 20.38], [-1.66, -12.42, 22.04], [-6.62, -13.38, 23.7], [-1.66, -12.46, 26.95], [-6.63, -13.41, 28.61], [-1.65, -12.45, 30.26], [-2.11, -5.06, 50.37], [-3.47, -7.51, 49.77], [-3.05, -9.92, 49.57], [-5.62, -5.27, 49.84], [-5.29, -9.92, 49.55], [-5.74, -7.54, 49.22], [-2.58, -6.13, 49.2], [-5.21, -4.09, 48.79], [-7.68, -10.34, 48.6], [-1.19, -6.76, 48.39], [-3.58, -5.05, 48.16], [-3.08, -9.45, 47.31], [-5.33, -7.69, 47.01], [-5.57, -4.26, 46.93], [-1.33, -10.53, 46.77], [-4.02, -8.47, 46.24], [-7.36, -6.89, 46.08], [-1.42, -4.59, 46.1], [-7.53, -9.31, 45.71], [-3.69, -4.83, 45.69], [-3.07, -7.23, 45.5], [-4.62, -9.51, 45.06], [-5.57, -5.07, 44.18], [-7.08, -7.32, 43.73], [-6.48, -9.71, 43.57], [-2.62, -5.23, 43.56], [-2.12, -9.99, 43.15], [-2.84, -7.65, 43.16], [-6.15, -6.07, 42.95], [-2.17, -4.06, 42.46], [-4.57, -10.24, 42.35], [-4.86, -6.82, 42.12], [-7.13, -5.11, 41.88], [-6.61, -9.35, 41.13], [-2.25, -7.65, 40.88], [-2.54, -4.22, 40.66], [-4.95, -10.4, 40.54], [-7.58, -8.39, 40.05], [-4.27, -6.81, 39.85], [-5.0, -4.47, 39.86], [-4.49, -9.23, 39.44], [-0.64, -4.75, 39.43], [-6.65, -7.15, 39.27], [-1.55, -9.4, 38.83], [-2.5, -4.96, 37.95], [-4.04, -7.23, 37.49], [-3.43, -9.64, 37.34], [-6.19, -5.16, 37.31], [-5.7, -9.88, 36.91], [-6.39, -7.57, 36.95], [-3.09, -5.99, 36.76], [-5.77, -3.96, 36.24], [-1.55, -10.22, 36.07], [-1.78, -6.77, 35.99], [-4.04, -5.01, 35.69], [-3.53, -9.39, 34.88], [-5.91, -7.68, 34.64], [-6.07, -4.14, 34.4], [-1.9, -10.37, 34.22], [-4.53, -8.34, 33.86], [-1.35, -6.9, 33.77], [-1.85, -4.52, 33.47], [-1.51, -9.18, 33.16], [-4.1, -4.61, 33.41], [-3.61, -6.99, 33.25], [-5.01, -9.4, 32.67], [-2.94, -12.23, 50.37], [-2.64, -0.34, 49.77], [-2.22, -2.76, 49.57], [-6.45, -12.44, 49.84], [-4.47, -2.75, 49.55], [-4.91, -0.37, 49.22], [-3.41, -13.29, 49.2], [-6.03, -11.26, 48.79], [-6.85, -3.18, 48.6], [-2.02, -13.93, 48.39], [-4.41, -12.22, 48.16], [-2.25, -2.29, 47.31], [-4.5, -0.52, 47.01], [-6.4, -11.43, 46.93], [-0.5, -3.36, 46.77], [-3.2, -1.31, 46.24], [-8.19, -14.06, 46.08], [-2.25, -11.76, 46.1], [-6.71, -2.15, 45.71], [-4.52, -11.99, 45.69], [-2.24, -0.06, 45.5], [-3.79, -2.35, 45.06], [-6.4, -12.24, 44.18], [-6.25, -0.15, 43.73], [-5.65, -2.55, 43.57], [-3.45, -12.39, 43.56], [-1.29, -2.83, 43.15], [-2.02, -0.49, 43.16], [-6.98, -13.24, 42.95], [-3.0, -11.23, 42.46], [-3.74, -3.08, 42.35], [-5.69, -13.98, 42.12], [-7.96, -12.28, 41.88], [-5.78, -2.18, 41.13], [-1.42, -0.48, 40.88], [-3.37, -11.39, 40.66], [-4.12, -3.23, 40.54], [-6.76, -1.23, 40.05], [-5.1, -13.97, 39.85], [-5.83, -11.64, 39.86], [-3.67, -2.07, 39.44], [-1.47, -11.92, 39.43], [-7.48, -14.31, 39.27], [-0.72, -2.23, 38.83], [-3.33, -12.12, 37.95], [-3.22, -0.06, 37.5], [-2.6, -2.47, 37.34], [-7.02, -12.32, 37.3], [-4.87, -2.71, 36.9], [-5.56, -0.41, 36.95], [-3.92, -13.15, 36.76], [-6.6, -11.12, 36.24], [-0.72, -3.06, 36.08], [-2.61, -13.93, 35.98], [-4.88, -12.17, 35.69], [-2.67, -2.19, 34.89], [-5.09, -0.53, 34.64], [-6.9, -11.29, 34.39], [-1.07, -3.2, 34.23], [-3.7, -1.18, 33.86], [-2.2, -14.08, 33.77], [-2.68, -11.69, 33.47], [-0.65, -2.03, 33.16], [-4.93, -11.75, 33.42], [-4.47, -14.16, 33.23], [-4.17, -2.29, 32.71]], "relaxed_positions_A": [[-4.96, -10.51, 7.23], [-6.62, -9.56, 8.89], [-4.96, -10.51, 10.53], [-6.62, -9.56, 13.82], [-4.96, -10.51, 15.48], [-6.62, -9.56, 17.14], [-4.96, -10.51, 20.38], [-6.62, -9.56, 22.04], [-4.96, -10.51, 23.7], [-6.63, -9.56, 26.91], [-4.97, -10.51, 28.57], [-6.64, -9.59, 30.23], [-1.65, -10.51, 7.23], [-3.31, -9.56, 8.89], [-1.65, -10.51, 10.53], [-3.31, -9.56, 13.82], [-1.66, -10.51, 15.48], [-3.31, -9.56, 17.14], [-1.66, -10.51, 20.38], [-3.31, -9.56, 22.04], [-1.66, -10.51, 23.7], [-3.31, -9.56, 26.92], [-1.66, -10.53, 28.56], [-3.3, -9.58, 30.24], [-3.31, -7.64, 7.23], [-4.96, -6.69, 8.89], [-3.31, -7.65, 10.53], [-4.96, -6.69, 13.82], [-3.31, -7.64, 15.48], [-4.96, -6.69, 17.14], [-3.31, -7.64, 20.38], [-4.96, -6.69, 22.04], [-3.31, -7.64, 23.7], [-4.97, -6.71, 26.94], [-3.31, -7.66, 28.6], [-4.98, -6.71, 30.25], [-4.96, -4.78, 7.23], [-6.62, -3.82, 8.89], [-4.96, -4.78, 10.53], [-6.62, -3.82, 13.82], [-4.96, -4.78, 15.48], [-6.62, -3.82, 17.14], [-4.96, -4.78, 20.38], [-6.62, -3.82, 22.04], [-4.96, -4.78, 23.7], [-6.62, -3.84, 26.94], [-4.97, -4.8, 28.6], [-6.62, -3.84, 30.27], [-6.62, -7.64, 7.23], [-1.65, -6.69, 8.89], [-6.62, -7.65, 10.53], [-1.66, -6.69, 13.82], [-6.62, -7.64, 15.48], [-1.66, -6.69, 17.14], [-6.62, -7.64, 20.38], [-1.66, -6.69, 22.04], [-6.62, -7.64, 23.7], [-1.66, -6.7, 26.95], [-6.63, -7.67, 28.59], [-1.65, -6.71, 30.26], [-1.65, -4.78, 7.23], [-3.31, -3.82, 8.89], [-1.65, -4.78, 10.53], [-3.31, -3.82, 13.82], [-1.66, -4.78, 15.48], [-3.31, -3.82, 17.14], [-1.66, -4.78, 20.38], [-3.31, -3.82, 22.04], [-1.66, -4.78, 23.7], [-3.31, -3.84, 26.95], [-1.65, -4.8, 28.6], [-3.31, -3.85, 30.24], [-3.31, -1.91, 7.23], [-4.96, -0.96, 8.89], [-3.31, -1.91, 10.53], [-4.96, -0.96, 13.82], [-3.31, -1.91, 15.48], [-4.96, -0.96, 17.14], [-3.31, -1.91, 20.38], [-4.96, -0.96, 22.04], [-3.31, -1.91, 23.7], [-4.97, -0.98, 26.93], [-3.32, -1.92, 28.61], [-4.99, -0.95, 30.25], [-6.62, -1.91, 7.23], [-1.65, -0.96, 8.89], [-6.62, -1.91, 10.53], [-1.66, -0.96, 13.82], [-6.62, -1.91, 15.48], [-1.66, -0.96, 17.14], [-6.62, -1.91, 20.38], [-1.66, -0.96, 22.04], [-6.62, -1.91, 23.7], [-1.67, -0.98, 26.94], [-6.63, -1.93, 28.6], [-1.66, -0.97, 30.26], [-3.31, -13.38, 7.23], [-4.96, -12.42, 8.89], [-3.31, -13.38, 10.53], [-4.96, -12.42, 13.82], [-3.31, -13.38, 15.48], [-4.96, -12.42, 17.14], [-3.31, -13.38, 20.38], [-4.96, -12.42, 22.04], [-3.31, -13.38, 23.7], [-4.97, -12.44, 26.93], [-3.31, -13.4, 28.59], [-4.98, -12.42, 30.22], [-6.62, -13.38, 7.23], [-1.65, -12.42, 8.89], [-6.62, -13.38, 10.53], [-1.66, -12.42, 13.82], [-6.62, -13.38, 15.48], [-1.66, -12.42, 17.14], [-6.62, -13.38, 20.38], [-1.66, -12.42, 22.04], [-6.62, -13.38, 23.7], [-1.67, -12.45, 26.92], [-6.63, -13.39, 28.57], [-1.66, -12.44, 30.24], [-2.11, -5.06, 50.36], [-3.47, -7.51, 49.76], [-3.04, -9.92, 49.56], [-5.62, -5.27, 49.84], [-5.29, -9.91, 49.54], [-5.74, -7.53, 49.21], [-2.58, -6.12, 49.19], [-5.2, -4.09, 48.79], [-7.68, -10.34, 48.59], [-1.19, -6.76, 48.38], [-3.58, -5.05, 48.16], [-3.08, -9.45, 47.3], [-5.33, -7.68, 47.0], [-5.57, -4.26, 46.92], [-1.33, -10.52, 46.77], [-4.02, -8.47, 46.24], [-7.36, -6.89, 46.07], [-1.42, -4.59, 46.1], [-7.53, -9.31, 45.7], [-3.69, -4.82, 45.69], [-3.06, -7.23, 45.5], [-4.61, -9.51, 45.06], [-5.57, -5.07, 44.17], [-7.08, -7.32, 43.73], [-6.48, -9.71, 43.57], [-2.62, -5.22, 43.56], [-2.11, -9.99, 43.15], [-2.84, -7.65, 43.16], [-6.15, -6.07, 42.95], [-2.17, -4.06, 42.46], [-4.57, -10.24, 42.35], [-4.86, -6.81, 42.12], [-7.13, -5.11, 41.87], [-6.6, -9.34, 41.13], [-2.25, -7.64, 40.88], [-2.54, -4.22, 40.65], [-4.95, -10.39, 40.54], [-7.58, -8.39, 40.05], [-4.27, -6.8, 39.84], [-5.0, -4.47, 39.85], [-4.49, -9.23, 39.44], [-0.64, -4.75, 39.43], [-6.65, -7.14, 39.27], [-1.55, -9.4, 38.83], [-2.5, -4.95, 37.94], [-4.04, -7.23, 37.5], [-3.43, -9.64, 37.33], [-6.18, -5.16, 37.31], [-5.7, -9.87, 36.9], [-6.39, -7.57, 36.94], [-3.09, -5.98, 36.75], [-5.76, -3.95, 36.24], [-1.55, -10.21, 36.08], [-1.78, -6.76, 35.97], [-4.03, -5.0, 35.68], [-3.53, -9.38, 34.9], [-5.91, -7.68, 34.66], [-6.07, -4.14, 34.41], [-1.9, -10.37, 34.23], [-4.53, -8.33, 33.86], [-1.34, -6.9, 33.75], [-1.86, -4.51, 33.49], [-1.52, -9.18, 33.17], [-4.1, -4.6, 33.39], [-3.62, -6.98, 33.27], [-5.01, -9.4, 32.68], [-2.94, -12.22, 50.36], [-2.64, -0.34, 49.76], [-2.22, -2.76, 49.56], [-6.45, -12.43, 49.84], [-4.46, -2.75, 49.54], [-4.91, -0.37, 49.21], [-3.41, -13.29, 49.19], [-6.03, -11.26, 48.79], [-6.85, -3.18, 48.59], [-2.02, -13.92, 48.38], [-4.41, -12.22, 48.16], [-2.25, -2.28, 47.3], [-4.5, -0.52, 47.0], [-6.39, -11.43, 46.92], [-0.5, -3.36, 46.77], [-3.19, -1.3, 46.24], [-8.18, -14.06, 46.07], [-2.25, -11.75, 46.1], [-6.7, -2.14, 45.7], [-4.51, -11.99, 45.69], [-2.24, -0.06, 45.5], [-3.79, -2.34, 45.06], [-6.39, -12.23, 44.17], [-6.25, -0.15, 43.73], [-5.65, -2.54, 43.57], [-3.45, -12.39, 43.56], [-1.29, -2.83, 43.15], [-2.01, -0.48, 43.16], [-6.98, -13.24, 42.95], [-3.0, -11.23, 42.46], [-3.74, -3.07, 42.35], [-5.69, -13.98, 42.12], [-7.95, -12.28, 41.87], [-5.78, -2.18, 41.13], [-1.42, -0.48, 40.88], [-3.37, -11.38, 40.65], [-4.12, -3.23, 40.54], [-6.75, -1.22, 40.05], [-5.1, -13.97, 39.84], [-5.83, -11.63, 39.85], [-3.66, -2.07, 39.44], [-1.47, -11.91, 39.43], [-7.48, -14.31, 39.27], [-0.72, -2.23, 38.83], [-3.33, -12.12, 37.94], [-3.22, -0.06, 37.5], [-2.6, -2.47, 37.33], [-7.02, -12.32, 37.3], [-4.86, -2.71, 36.9], [-5.56, -0.41, 36.94], [-3.92, -13.15, 36.75], [-6.6, -11.11, 36.23], [-0.71, -3.05, 36.09], [-2.61, -13.92, 35.97], [-4.87, -12.17, 35.68], [-2.67, -2.18, 34.91], [-5.09, -0.52, 34.66], [-6.9, -11.29, 34.4], [-1.07, -3.2, 34.24], [-3.7, -1.17, 33.87], [-2.18, -14.08, 33.75], [-2.69, -11.68, 33.49], [-0.66, -2.02, 33.17], [-4.93, -11.75, 33.4], [-4.46, -14.15, 33.24], [-4.18, -2.27, 32.72]], "largest_force_eV_per_A": 0.073}, "notes_on_the_results": {"warnings": ["In the slab of Ca₂V₂O₇, the elements' potentials have shifted from the bulk's by amounts that differ by 0.35 eV, and their mean places its edges."]}, "run_times": ["structure search with the learned potential PET-MAD and D3 (252 atoms): 663 s on 16 vCPUs (AMD EPYC).", "r²SCAN+rVV10 potentials and edges of a bulk crystal in our DFT code, 2 runs (6 to 22 atoms): 5 to 8 s each on 16 vCPUs (AMD EPYC).", "HSE06 band edges of a bulk crystal in our DFT code (6 atoms): 9 s on 16 vCPUs (AMD EPYC).", "HSE06 band edges of a bulk crystal in our DFT code (22 atoms): 12 s on 60 vCPUs (AMD EPYC).", "r²SCAN+rVV10 relaxation of a slab in our DFT code, 2 runs (252 atoms): 1,170 to 1,450 s each on 60 vCPUs (AMD EPYC).", "r²SCAN+rVV10 single point of a slab in our DFT code, 2 runs (252 atoms): 413 to 466 s each on 60 vCPUs (AMD EPYC).", "r²SCAN+rVV10 relaxation of a slab in our DFT code, 3 runs (120 to 132 atoms): 196 to 230 s each on 16 vCPUs (AMD EPYC, Intel Xeon).", "r²SCAN+rVV10 single point of a slab in our DFT code, 3 runs (120 to 132 atoms): 113 to 328 s each on 16 vCPUs (AMD EPYC)."]}